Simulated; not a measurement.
{"material": "Fm-3m NdS(100) on P2₁/c La₂SiO₅(010)", "family": "metals on semiconductors and insulators", "design": {"substrate": "La2SiO5", "film": "NdS", "fit": 1}, "method": "One abrupt interface between two stoichiometric slabs in vacuum, at 0 K, with the film strained to the substrate. Indices are on the axes of each space group's standard setting. Each crystal was relaxed beforehand in r²SCAN+rVV10 in VASP. The learned potential PET-MAD ranked its faces and endings, and with D3 chose the arrangement, and but for magnetic metals and some other magnets set the film's thinning and inner displacements and each slab's far face, which DFT holds as they are. r²SCAN+rVV10 in our DFT code (PAW, 480 eV, dipole correction) relaxed up to 6 Å on each side of the interface, and the same atoms of each slab alone, for up to three pairs of endings. The values are those of the pair with the highest work of separation less the cost of its two cuts, which is the potential's less what the bare slabs gain in DFT. Band edges are those of the unstrained bulk crystals in HSE06, plus any spin–orbit shift from r²SCAN in VASP, lined up by the atoms' potentials in each slab's middle, and followed to the interface along any field there.", "check_against_measurements": {"summary": "The barriers were compared with published measurements on 249 pairs, whatever face was measured and with a pair's two barriers related by its measured gap, and were 0.45 eV off for electrons and 0.53 for holes (root mean square), with the largest misses on wide gaps. Their differences between two substrates under one metal beat predicting none, though for electrons only narrowly without the gaps of over 5 eV, but those between two metals on one substrate didn't: they were 0.44 eV off against 0.38, though 70% of those measured at 0.2 eV or more had the right sign. The works were compared with those of 62 pairs, mostly from liquid drops on ceramics or glass and then raised by 28% (the median by which the solid metals' calculated surface energies exceed their liquids' measured surface tensions), and were 0.76 J/m² too high on average, most of all on nitrides, SiC and diamond, and their differences were worse than predicting none (1.04 against 0.54 J/m²). The dipole is unchecked. Where two metals' barriers were calculated to differ by 0.65 eV or more, the measured difference was typically a third of that, so a ranking of metals is the calculation's, and may not hold in real contacts. The 25 electron barriers that were calculated at 0.6 eV or less, with 1.5 eV or more for holes, were 0.5 eV too low on average. About a fifth of the library was added after this comparison: most of its magnets, ordered alloys and semimetals, every crystal of over 24 atoms, and those with Pr, Nd or a noble gas. Eleven electron barriers with those metals, seven of them Cr's, were then 0.77 eV off, or 0.43 without Cr on BN, which was 2.2 eV too low. Three more were stopped unfinished.", "properties": {"electron barrier": {"bar": "missed, with an error in a change of substrate of 0.63 eV, against a bar of 0.40 and 1.31 for predicting no change", "least_change_taken_as_resolved": "0.65 eV"}, "hole barrier": {"bar": "missed, with an error in a change of substrate of 0.80 eV, against a bar of 0.40 and 1.71 for predicting no change", "least_change_taken_as_resolved": "0.8 eV"}}, "failed": {"a barrier's change between two metals on one substrate": "an error of 0.44 eV, against a bar of 0.40 and 0.38 for predicting no change", "work of separation": "an error in a change of 1.04 J/m², against a bar of 0.45 and 0.54 for predicting no change"}}, "warnings": ["The 4f electrons of Nd are held in the core, as for a trivalent atom, by pslibrary's PAW files with an added f projector that was set by agreement with VASP.", "Only those faces of La₂SiO₅ that have small cells were tried, so it may have one of lower energy.", "Nothing tests how far the two crystals would react in time, or whether this interface could be grown. Other faces, endings or oxygen contents can give very different values."], "caution": "Some of these results are doubtful; see the notes after them.", "substrate": {"formula": "La2SiO5", "space_group": "P2_1/c", "lattice_lengths_A": [9.279, 7.502, 7.012], "face": "(010)", "cells_in_the_ending": 1, "outer_planes_before_relaxing": "O, La₂O₂ at 0.8 Å, SiO at 1.3 Å, O at 1.6 Å", "on_the_relaxed_bare_face": "each element's outermost atom lies at a depth of 0.0 Å for O, 0.9 Å for La and 1.2 Å for Si", "hse06_gap_eV": 6.24, "r2scan_rvv10_gap_without_spin_orbit_coupling_eV": 5.07, "spin_orbit_coupling_included": true, "bare_ionisation_energy_eV": 6.88, "bare_electron_affinity_eV": 0.64}, "film": {"formula": "NdS", "space_group": "Fm-3m", "lattice_lengths_A": [5.735, 5.735, 5.735], "face": "(100)", "cells_in_the_ending": 1, "outer_planes_before_relaxing": "NdS, NdS at 2.9 Å", "on_the_relaxed_bare_face": "each element's outermost atom lies at a depth of 0.0 Å for S and 0.3 Å for Nd", "note": "The lattice lengths are the unstrained crystal's, and the bare levels the strained film's.", "bare_work_function_eV": 2.4}, "fit": "11 cells of NdS(100) on 3 of La₂SiO₅(010), with [01-3] along [100], in 185.0 Å² and 350 atoms; the film is strained by +4.3% and −1.9% in the plane and −0.1% along its normal", "values": {"electron_barrier_eV": 1.47, "hole_barrier_eV": 4.77, "work_of_separation_J_per_m2": 0.79, "shortest_distance_across_A": 2.3, "interface_dipole_eV": 0.29}, "standard_errors": {}, "definitions": {"electron_barrier_eV": "The substrate's conduction edge less the Fermi level.", "hole_barrier_eV": "The Fermi level less the substrate's valence edge.", "work_of_separation_J_per_m2": "The energy to part the interface into two relaxed slabs, with the film still strained.", "shortest_distance_across_A": "The shortest distance between an atom of the substrate and one of the film.", "interface_dipole_eV": "How far joining raises the film's levels against the substrate's, from where a common vacuum level puts them."}, "search": ["the learned potential PET-MAD, with D3's dispersion, relaxed 32 placings, and has a work of separation of 0.81 J/m² for this one", "La₂SiO₅ ends, before relaxing and in one cell of its face, in O, La₂O₂ at 0.8 Å, SiO at 1.3 Å, O at 1.6 Å", "NdS ends, before relaxing and in one cell of its face, in NdS, NdS at 2.9 Å", "the potential has no spin, and was given La in place of Nd"], "other_endings": [], "bonding": "shortest distance across 2.30 Å (Nd–O, the film's atom first); contacts within 1.17 times their covalent radii and 0.7 Å of both atoms' shortest: Nd–O 3.8 per nm² at 2.30–2.70 Å, S–La 4.9 per nm² at 3.04–3.55 Å, Nd–La 1.6 per nm² at 3.56–4.00 Å", "structure": {"cell_A": [[-2.962, 8.794, 0.0], [-18.073, -8.794, 0.0], [0.0, 0.0, 46.08]], "symbols": "O La O O La Si O O O O Si La O O La O O La O O La Si O O O O Si La O O La O O La O O La Si O O O O Si La O O La O O La O O La Si O O O O Si La O O La O O La O O La Si O O O O Si La O O La O O La O O La Si O O O O Si La O O La O O La O O La Si O O O O Si La O O La O O La O O La Si O O O O Si La O O La O O La O O La Si O O O O Si La O O La O O La O O La Si O O O O Si La O O La O O La O O La Si O O O O Si La O O La O O La O O La Si O O O O Si La O O La O O La O O La Si O O O O Si La O O La O O La O O La Si O O O O Si La O O La O O La O O La Si O O O O Si La O O La O Nd S Nd S Nd S Nd S Nd S Nd S Nd S Nd S Nd S Nd S Nd S Nd S Nd S Nd S Nd S Nd S Nd S Nd S Nd S Nd S Nd S Nd S Nd S Nd S Nd S Nd S Nd S Nd S Nd S Nd S Nd S Nd S Nd S Nd S Nd S Nd S Nd S Nd S Nd S Nd S Nd S Nd S Nd S Nd S Nd S Nd S Nd S Nd S Nd S Nd S Nd S Nd S Nd S Nd S Nd S", "substrate_atoms": 240, "positions_from_the_learned_potential_A": [[-11.34, -5.06, 6.79], [-10.14, -3.31, 7.84], [-7.19, 1.08, 7.58], [-10.04, -0.99, 7.59], [-12.16, -0.16, 7.64], [-14.4, 2.65, 7.95], [-12.31, -2.5, 8.03], [-7.8, -3.37, 8.38], [-13.22, 3.13, 9.01], [-8.73, 2.62, 8.95], [-6.51, -2.68, 9.1], [-8.86, 0.14, 9.27], [-11.23, 0.94, 9.39], [-13.72, -1.09, 9.51], [-10.93, 3.39, 9.79], [-9.12, 5.21, 10.4], [-9.73, -3.54, 10.43], [-11.54, -5.4, 11.15], [-10.11, -1.03, 11.29], [-7.68, 1.0, 11.31], [-12.45, 0.08, 11.34], [-9.94, -2.59, 11.71], [-12.31, 2.57, 11.77], [-9.83, 3.19, 12.03], [-11.19, -3.2, 12.57], [-8.71, -2.58, 12.82], [-11.11, 2.63, 12.87], [-8.62, -0.1, 13.22], [-13.36, -0.99, 13.24], [-10.91, 1.05, 13.28], [-9.48, 5.37, 13.44], [-11.35, 3.58, 14.14], [-11.89, -5.21, 14.18], [-10.02, -3.42, 14.89], [-7.41, 1.05, 15.05], [-9.86, -0.99, 15.09], [-12.12, -0.1, 15.1], [-14.61, 2.63, 15.46], [-12.22, -2.58, 15.51], [-7.69, -3.2, 15.76], [-13.35, 3.2, 16.32], [-8.82, 2.58, 16.57], [-6.42, -2.63, 16.62], [-8.91, 0.1, 16.97], [-11.18, 0.99, 16.99], [-13.63, -1.05, 17.03], [-11.01, 3.42, 17.19], [-9.14, 5.21, 17.9], [-9.69, -3.58, 17.93], [-11.56, -5.37, 18.64], [-10.12, -1.05, 18.8], [-7.67, 0.99, 18.84], [-12.42, 0.1, 18.86], [-9.93, -2.63, 19.21], [-12.32, 2.58, 19.26], [-9.84, 3.2, 19.51], [-11.2, -3.18, 20.08], [-8.72, -2.56, 20.32], [-11.11, 2.6, 20.36], [-8.64, -0.04, 20.74], [-13.37, -1.07, 20.75], [-10.93, 1.04, 20.79], [-9.54, 5.44, 20.85], [-11.36, 3.59, 21.61], [-11.74, -5.35, 21.66], [-10.08, -3.52, 22.3], [-7.52, 1.19, 22.7], [-9.81, -1.14, 22.64], [-12.08, -0.28, 22.67], [-14.44, 2.55, 22.99], [-12.33, -2.81, 23.09], [-7.7, -3.17, 23.29], [-13.2, 3.24, 23.82], [-8.43, 2.32, 24.84], [-6.35, -2.51, 23.94], [-8.88, -0.06, 24.47], [-10.8, 1.1, 23.92], [-13.51, -1.32, 24.85], [-10.65, 3.29, 24.08], [-8.64, 5.43, 25.09], [-7.29, 3.74, 6.79], [-6.09, 5.48, 7.84], [-18.26, -7.72, 7.58], [-3.02, -0.99, 7.59], [-5.15, -0.16, 7.64], [-7.39, 2.65, 7.95], [-5.3, -2.5, 8.03], [-3.75, 5.42, 8.38], [-6.21, 3.13, 9.01], [-1.72, 2.62, 8.95], [-2.46, 6.11, 9.1], [-1.85, 0.14, 9.27], [-4.22, 0.94, 9.39], [-6.71, -1.09, 9.51], [-3.92, 3.39, 9.79], [-2.1, 5.21, 10.4], [-5.68, 5.25, 10.43], [-7.49, 3.4, 11.15], [-3.1, -1.03, 11.29], [-0.67, 1.0, 11.31], [-5.44, 0.08, 11.34], [-5.89, 6.2, 11.71], [-5.29, 2.57, 11.77], [-2.82, 3.19, 12.03], [-7.14, 5.59, 12.57], [-4.66, 6.22, 12.82], [-4.1, 2.63, 12.87], [-1.61, -0.1, 13.22], [-6.35, -0.99, 13.24], [-3.9, 1.05, 13.28], [-2.47, 5.37, 13.44], [-4.34, 3.58, 14.14], [-7.84, 3.58, 14.18], [-5.97, 5.37, 14.89], [-0.39, 1.05, 15.05], [-2.85, -0.99, 15.09], [-5.11, -0.1, 15.1], [-7.6, 2.63, 15.46], [-8.17, 6.22, 15.51], [-3.64, 5.59, 15.76], [-6.34, 3.2, 16.32], [-1.8, 2.58, 16.57], [-2.37, 6.17, 16.62], [-1.9, 0.1, 16.97], [-4.17, 0.99, 16.99], [-6.62, -1.05, 17.03], [-4.0, 3.42, 17.19], [-2.13, 5.21, 17.9], [-5.64, 5.21, 17.93], [-7.51, 3.42, 18.64], [-3.11, -1.05, 18.8], [-0.66, 0.99, 18.84], [-5.41, 0.1, 18.86], [-5.88, 6.17, 19.21], [-5.31, 2.58, 19.26], [-2.83, 3.2, 19.51], [-7.13, 5.52, 20.09], [-4.7, 6.25, 20.35], [-4.08, 2.61, 20.36], [-1.56, -0.05, 20.73], [-6.42, -0.87, 20.78], [-3.89, 1.05, 20.79], [-2.48, 5.4, 20.87], [-4.29, 3.55, 21.65], [-8.64, 3.6, 22.52], [-6.07, 5.52, 22.33], [-18.34, -7.69, 22.53], [-2.88, -0.85, 22.71], [-5.22, 0.07, 22.68], [-7.66, 2.67, 23.41], [-5.27, -2.37, 22.7], [-3.8, 5.75, 23.06], [-6.24, 3.4, 23.61], [-1.85, 2.55, 23.83], [-2.63, 6.27, 24.08], [-1.94, 0.22, 24.44], [-4.14, 1.13, 24.81], [-6.66, -0.97, 24.3], [-3.95, 3.38, 24.23], [-2.78, 5.23, 25.3], [-18.35, -5.06, 6.79], [-17.15, -3.31, 7.84], [-14.21, 1.08, 7.58], [-17.05, -0.99, 7.59], [-19.18, -0.16, 7.64], [-18.45, -6.15, 7.95], [-19.32, -2.5, 8.03], [-14.81, -3.37, 8.38], [-17.27, -5.66, 9.01], [-12.78, -6.17, 8.95], [-13.52, -2.68, 9.1], [-15.88, 0.14, 9.27], [-18.24, 0.94, 9.39], [-2.66, 7.7, 9.51], [-14.98, -5.4, 9.79], [-13.17, -3.58, 10.4], [-16.74, -3.54, 10.43], [-18.55, -5.4, 11.15], [-17.13, -1.03, 11.29], [-14.69, 1.0, 11.31], [-19.46, 0.08, 11.34], [-16.95, -2.59, 11.71], [-16.36, -6.22, 11.77], [-13.88, -5.6, 12.03], [-18.2, -3.2, 12.57], [-15.73, -2.58, 12.82], [-15.16, -6.17, 12.87], [-15.63, -0.1, 13.22], [-20.38, -0.99, 13.24], [-17.92, 1.05, 13.28], [-13.53, -3.42, 13.44], [-15.4, -5.21, 14.14], [-18.9, -5.21, 14.18], [-17.03, -3.42, 14.89], [-14.42, 1.05, 15.05], [-16.87, -0.99, 15.09], [-19.13, -0.1, 15.1], [-18.66, -6.17, 15.46], [-19.23, -2.58, 15.51], [-14.7, -3.2, 15.76], [-17.4, -5.59, 16.32], [-12.87, -6.22, 16.57], [-13.43, -2.63, 16.62], [-15.92, 0.1, 16.97], [-18.19, 0.99, 16.99], [-20.64, -1.05, 17.03], [-15.06, -5.37, 17.19], [-13.19, -3.58, 17.9], [-16.7, -3.58, 17.93], [-18.57, -5.37, 18.64], [-17.13, -1.05, 18.8], [-14.68, 0.99, 18.84], [-19.43, 0.1, 18.86], [-16.94, -2.63, 19.21], [-16.37, -6.22, 19.26], [-13.89, -5.59, 19.51], [-18.23, -3.15, 20.06], [-15.74, -2.59, 20.32], [-15.15, -6.19, 20.37], [-15.6, -0.07, 20.69], [-20.36, -1.01, 20.82], [-17.94, 1.05, 20.83], [-13.54, -3.42, 20.89], [-15.33, -5.24, 21.68], [-18.85, -5.2, 21.6], [-17.09, -3.41, 22.29], [-14.17, 0.95, 22.6], [-16.89, -0.98, 22.57], [-19.15, -0.18, 22.76], [-18.6, -6.11, 22.9], [-19.34, -2.62, 23.17], [-14.91, -2.97, 23.25], [-17.35, -5.47, 23.73], [-15.81, 2.31, 23.84], [-13.57, -2.82, 24.17], [-15.68, -0.09, 24.33], [-17.84, 0.64, 24.81], [-2.8, 7.83, 24.46], [-15.02, -5.82, 24.23], [-13.66, -4.07, 25.2], [-4.47, 1.46, 39.03], [-6.23, 3.86, 39.29], [-6.24, 3.86, 36.23], [-4.47, 1.46, 36.21], [-4.47, 1.45, 33.28], [-6.24, 3.85, 33.28], [-6.21, 3.83, 30.31], [-3.9, 5.44, 30.36], [-4.46, 1.3, 27.29], [-6.08, 3.79, 27.22], [-8.57, 2.26, 39.03], [-10.33, 4.66, 39.29], [-10.33, 4.66, 36.23], [-8.57, 2.26, 36.21], [-8.57, 2.25, 33.28], [-10.33, 4.65, 33.28], [-10.32, 4.61, 30.33], [-7.98, 6.22, 30.25], [-8.49, 2.27, 27.42], [-10.41, 4.52, 27.34], [-8.0, 6.26, 39.03], [-6.8, -0.14, 39.29], [-6.8, -0.14, 36.23], [-8.0, 6.25, 36.21], [-8.0, 6.25, 33.28], [-6.8, -0.15, 33.28], [-6.79, -0.18, 30.34], [-4.46, 1.43, 30.29], [-8.02, 6.12, 27.22], [-6.83, -0.21, 27.33], [-13.22, -0.94, 39.03], [-14.99, 1.46, 39.29], [-14.99, 1.46, 36.23], [-13.23, -0.94, 36.21], [-13.23, -0.95, 33.28], [-14.99, 1.45, 33.28], [-15.01, 1.48, 30.3], [-12.66, 3.04, 30.36], [-13.18, -0.95, 27.33], [-15.06, 1.45, 27.19], [-12.66, 3.06, 39.03], [-11.46, -3.34, 39.29], [-11.46, -3.34, 36.23], [-12.66, 3.06, 36.21], [-12.66, 3.05, 33.28], [-11.46, -3.35, 33.28], [-11.47, -3.33, 30.37], [-9.12, -1.76, 30.46], [-12.74, 2.99, 27.52], [-11.4, -3.33, 27.37], [-9.13, -1.74, 39.03], [-10.89, 0.66, 39.29], [-10.9, 0.66, 36.23], [-9.13, -1.74, 36.21], [-9.13, -1.75, 33.28], [-10.9, 0.65, 33.28], [-10.89, 0.64, 30.3], [-8.54, 2.23, 30.33], [-9.1, -1.85, 27.71], [-10.81, 0.61, 27.23], [-17.88, -4.14, 39.03], [-19.65, -1.74, 39.29], [-19.65, -1.74, 36.23], [-17.89, -4.14, 36.21], [-17.89, -4.14, 33.28], [-19.65, -1.75, 33.28], [-19.66, -1.71, 30.41], [-17.34, -0.09, 30.3], [-17.98, -4.08, 27.47], [-19.62, -1.68, 27.51], [-17.32, -0.14, 39.03], [-16.12, -6.53, 39.29], [-16.12, -6.54, 36.23], [-17.32, -0.14, 36.21], [-17.32, -0.15, 33.28], [-16.12, -6.54, 33.28], [-16.15, -6.48, 30.31], [-13.82, -4.9, 30.38], [-17.54, 0.1, 27.33], [-16.18, -6.3, 27.21], [-13.79, -4.94, 39.03], [-15.55, -2.54, 39.29], [-15.55, -2.54, 36.23], [-13.79, -4.94, 36.21], [-13.79, -4.94, 33.28], [-15.56, -2.55, 33.28], [-15.59, -2.49, 30.31], [-13.24, -0.92, 30.29], [-13.78, -4.75, 27.5], [-15.72, -2.34, 27.27], [-3.91, 5.46, 39.03], [-2.71, -0.94, 39.29], [-2.71, -0.94, 36.23], [-3.91, 5.46, 36.21], [-3.91, 5.45, 33.28], [-2.71, -0.95, 33.28], [-2.7, -0.96, 30.31], [-0.39, 0.67, 30.44], [-3.79, 5.45, 27.48], [-2.63, -1.02, 27.19], [-0.38, 0.66, 39.03], [-2.14, 3.06, 39.29], [-2.14, 3.06, 36.23], [-0.38, 0.66, 36.21], [-0.38, 0.65, 33.28], [-2.14, 3.05, 33.28], [-2.14, 3.04, 30.33], [-17.91, -4.1, 30.32], [-0.3, 0.68, 27.67], [-2.14, 2.94, 27.33]], "relaxed_positions_A": [[-11.34, -5.06, 6.79], [-10.14, -3.31, 7.84], [-7.19, 1.08, 7.58], [-10.04, -0.99, 7.59], [-12.16, -0.16, 7.64], [-14.4, 2.65, 7.95], [-12.31, -2.5, 8.03], [-7.8, -3.37, 8.38], [-13.22, 3.13, 9.01], [-8.73, 2.62, 8.95], [-6.51, -2.68, 9.1], [-8.86, 0.14, 9.27], [-11.23, 0.94, 9.39], [-13.72, -1.09, 9.51], [-10.93, 3.39, 9.79], [-9.12, 5.21, 10.4], [-9.73, -3.54, 10.43], [-11.54, -5.4, 11.15], [-10.11, -1.03, 11.29], [-7.68, 1.0, 11.31], [-12.45, 0.08, 11.34], [-9.94, -2.59, 11.71], [-12.31, 2.57, 11.77], [-9.83, 3.19, 12.03], [-11.19, -3.2, 12.57], [-8.71, -2.58, 12.82], [-11.11, 2.63, 12.87], [-8.62, -0.1, 13.22], [-13.36, -0.99, 13.24], [-10.91, 1.05, 13.28], [-9.48, 5.37, 13.44], [-11.35, 3.58, 14.14], [-11.89, -5.21, 14.18], [-10.02, -3.42, 14.89], [-7.41, 1.05, 15.05], [-9.86, -0.99, 15.09], [-12.12, -0.1, 15.1], [-14.61, 2.63, 15.46], [-12.22, -2.58, 15.51], [-7.69, -3.2, 15.76], [-13.35, 3.2, 16.32], [-8.82, 2.58, 16.57], [-6.42, -2.63, 16.62], [-8.91, 0.1, 16.97], [-11.18, 0.99, 16.99], [-13.63, -1.05, 17.03], [-11.01, 3.42, 17.19], [-9.14, 5.21, 17.9], [-9.69, -3.58, 17.93], [-11.56, -5.37, 18.64], [-10.12, -1.05, 18.8], [-7.67, 0.99, 18.84], [-12.42, 0.1, 18.86], [-9.93, -2.63, 19.21], [-12.32, 2.58, 19.26], [-9.84, 3.2, 19.51], [-11.19, -3.21, 20.06], [-8.72, -2.56, 20.31], [-11.11, 2.6, 20.37], [-8.63, -0.05, 20.79], [-13.35, -1.05, 20.73], [-10.93, 1.04, 20.79], [-9.54, 5.43, 20.9], [-11.33, 3.61, 21.61], [-11.76, -5.35, 21.62], [-10.07, -3.52, 22.32], [-7.49, 1.23, 22.66], [-9.81, -1.14, 22.64], [-12.08, -0.27, 22.72], [-14.46, 2.56, 22.96], [-12.32, -2.81, 23.09], [-7.67, -3.18, 23.29], [-13.22, 3.26, 23.79], [-8.41, 2.35, 24.82], [-6.33, -2.48, 23.94], [-8.87, -0.03, 24.52], [-10.78, 1.14, 23.91], [-13.51, -1.31, 24.84], [-10.63, 3.32, 24.15], [-8.59, 5.48, 25.1], [-7.29, 3.74, 6.79], [-6.09, 5.48, 7.84], [-18.26, -7.72, 7.58], [-3.02, -0.99, 7.59], [-5.15, -0.16, 7.64], [-7.39, 2.65, 7.95], [-5.3, -2.5, 8.03], [-3.75, 5.42, 8.38], [-6.21, 3.13, 9.01], [-1.72, 2.62, 8.95], [-2.46, 6.11, 9.1], [-1.85, 0.14, 9.27], [-4.22, 0.94, 9.39], [-6.71, -1.09, 9.51], [-3.92, 3.39, 9.79], [-2.1, 5.21, 10.4], [-5.68, 5.25, 10.43], [-7.49, 3.4, 11.15], [-3.1, -1.03, 11.29], [-0.67, 1.0, 11.31], [-5.44, 0.08, 11.34], [-5.89, 6.2, 11.71], [-5.29, 2.57, 11.77], [-2.82, 3.19, 12.03], [-7.14, 5.59, 12.57], [-4.66, 6.22, 12.82], [-4.1, 2.63, 12.87], [-1.61, -0.1, 13.22], [-6.35, -0.99, 13.24], [-3.9, 1.05, 13.28], [-2.47, 5.37, 13.44], [-4.34, 3.58, 14.14], [-7.84, 3.58, 14.18], [-5.97, 5.37, 14.89], [-0.39, 1.05, 15.05], [-2.85, -0.99, 15.09], [-5.11, -0.1, 15.1], [-7.6, 2.63, 15.46], [-8.17, 6.22, 15.51], [-3.64, 5.59, 15.76], [-6.34, 3.2, 16.32], [-1.8, 2.58, 16.57], [-2.37, 6.17, 16.62], [-1.9, 0.1, 16.97], [-4.17, 0.99, 16.99], [-6.62, -1.05, 17.03], [-4.0, 3.42, 17.19], [-2.13, 5.21, 17.9], [-5.64, 5.21, 17.93], [-7.51, 3.42, 18.64], [-3.11, -1.05, 18.8], [-0.66, 0.99, 18.84], [-5.41, 0.1, 18.86], [-5.88, 6.17, 19.21], [-5.31, 2.58, 19.26], [-2.83, 3.2, 19.51], [-7.13, 5.49, 20.08], [-4.7, 6.25, 20.34], [-4.08, 2.62, 20.37], [-1.56, -0.06, 20.77], [-6.41, -0.86, 20.75], [-3.89, 1.05, 20.78], [-2.49, 5.39, 20.92], [-4.31, 3.57, 21.64], [-8.57, 3.66, 22.49], [-6.07, 5.49, 22.35], [-18.29, -7.67, 22.49], [-2.87, -0.84, 22.71], [-5.2, 0.11, 22.71], [-7.64, 2.7, 23.4], [-5.25, -2.33, 22.7], [-3.81, 5.73, 23.08], [-6.2, 3.41, 23.63], [-1.88, 2.53, 23.76], [-2.63, 6.27, 24.09], [-1.95, 0.22, 24.48], [-4.14, 1.1, 24.78], [-6.69, -0.94, 24.26], [-3.95, 3.37, 24.37], [-2.76, 5.25, 25.32], [-18.35, -5.06, 6.79], [-17.15, -3.31, 7.84], [-14.21, 1.08, 7.58], [-17.05, -0.99, 7.59], [-19.18, -0.16, 7.64], [-18.45, -6.15, 7.95], [-19.32, -2.5, 8.03], [-14.81, -3.37, 8.38], [-17.27, -5.66, 9.01], [-12.78, -6.17, 8.95], [-13.52, -2.68, 9.1], [-15.88, 0.14, 9.27], [-18.24, 0.94, 9.39], [-2.66, 7.7, 9.51], [-14.98, -5.4, 9.79], [-13.17, -3.58, 10.4], [-16.74, -3.54, 10.43], [-18.55, -5.4, 11.15], [-17.13, -1.03, 11.29], [-14.69, 1.0, 11.31], [-19.46, 0.08, 11.34], [-16.95, -2.59, 11.71], [-16.36, -6.22, 11.77], [-13.88, -5.6, 12.03], [-18.2, -3.2, 12.57], [-15.73, -2.58, 12.82], [-15.16, -6.17, 12.87], [-15.63, -0.1, 13.22], [-20.38, -0.99, 13.24], [-17.92, 1.05, 13.28], [-13.53, -3.42, 13.44], [-15.4, -5.21, 14.14], [-18.9, -5.21, 14.18], [-17.03, -3.42, 14.89], [-14.42, 1.05, 15.05], [-16.87, -0.99, 15.09], [-19.13, -0.1, 15.1], [-18.66, -6.17, 15.46], [-19.23, -2.58, 15.51], [-14.7, -3.2, 15.76], [-17.4, -5.59, 16.32], [-12.87, -6.22, 16.57], [-13.43, -2.63, 16.62], [-15.92, 0.1, 16.97], [-18.19, 0.99, 16.99], [-20.64, -1.05, 17.03], [-15.06, -5.37, 17.19], [-13.19, -3.58, 17.9], [-16.7, -3.58, 17.93], [-18.57, -5.37, 18.64], [-17.13, -1.05, 18.8], [-14.68, 0.99, 18.84], [-19.43, 0.1, 18.86], [-16.94, -2.63, 19.21], [-16.37, -6.22, 19.26], [-13.89, -5.59, 19.51], [-18.23, -3.17, 20.05], [-15.73, -2.59, 20.31], [-15.15, -6.19, 20.37], [-15.6, -0.08, 20.74], [-20.36, -1.01, 20.78], [-17.93, 1.04, 20.82], [-13.54, -3.43, 20.94], [-15.34, -5.24, 21.67], [-18.84, -5.19, 21.55], [-17.09, -3.41, 22.29], [-14.17, 0.96, 22.59], [-16.88, -0.98, 22.59], [-19.13, -0.18, 22.78], [-18.6, -6.11, 22.87], [-19.34, -2.62, 23.16], [-14.88, -2.98, 23.22], [-17.38, -5.43, 23.72], [-15.84, 2.31, 23.81], [-13.57, -2.81, 24.17], [-15.71, -0.06, 24.41], [-17.88, 0.67, 24.75], [-2.81, 7.84, 24.43], [-15.04, -5.8, 24.3], [-13.66, -4.06, 25.19], [-4.47, 1.46, 38.78], [-6.23, 3.85, 39.04], [-6.23, 3.85, 35.98], [-4.47, 1.46, 35.96], [-4.47, 1.45, 33.03], [-6.23, 3.85, 33.03], [-6.2, 3.8, 30.09], [-3.9, 5.43, 30.25], [-4.47, 1.22, 27.3], [-6.03, 3.76, 27.11], [-8.56, 2.26, 38.78], [-10.33, 4.65, 39.04], [-10.33, 4.65, 35.98], [-8.56, 2.25, 35.96], [-8.56, 2.25, 33.03], [-10.33, 4.65, 33.03], [-10.31, 4.58, 30.15], [-7.98, 6.2, 30.16], [-8.44, 2.29, 27.38], [-10.43, 4.48, 27.23], [-8.0, 6.25, 38.78], [-6.8, -0.14, 39.04], [-6.8, -0.14, 35.98], [-8.0, 6.25, 35.96], [-8.0, 6.24, 33.03], [-6.8, -0.15, 33.03], [-6.79, -0.19, 30.14], [-4.46, 1.41, 30.17], [-8.01, 6.07, 27.25], [-6.87, -0.24, 27.23], [-13.22, -0.94, 38.78], [-14.99, 1.46, 39.04], [-14.99, 1.46, 35.98], [-13.22, -0.94, 35.96], [-13.22, -0.95, 33.03], [-14.99, 1.45, 33.03], [-15.0, 1.48, 30.1], [-12.65, 3.02, 30.23], [-13.17, -1.0, 27.32], [-15.07, 1.43, 27.13], [-12.66, 3.06, 38.78], [-11.46, -3.34, 39.04], [-11.46, -3.34, 35.98], [-12.66, 3.05, 35.96], [-12.66, 3.05, 33.03], [-11.46, -3.35, 33.03], [-11.47, -3.35, 30.17], [-9.11, -1.78, 30.29], [-12.79, 2.99, 27.49], [-11.39, -3.37, 27.28], [-9.13, -1.74, 38.78], [-10.89, 0.66, 39.04], [-10.89, 0.66, 35.98], [-9.13, -1.74, 35.96], [-9.13, -1.75, 33.03], [-10.89, 0.65, 33.03], [-10.87, 0.63, 30.11], [-8.53, 2.21, 30.21], [-9.1, -1.92, 27.62], [-10.77, 0.59, 27.17], [-17.88, -4.14, 38.78], [-19.65, -1.74, 39.04], [-19.65, -1.74, 35.98], [-17.88, -4.14, 35.96], [-17.88, -4.15, 33.03], [-19.65, -1.75, 33.03], [-19.66, -1.71, 30.21], [-17.34, -0.11, 30.21], [-18.01, -4.07, 27.45], [-19.62, -1.66, 27.39], [-17.32, -0.14, 38.78], [-16.12, -6.54, 39.04], [-16.12, -6.54, 35.98], [-17.32, -0.14, 35.96], [-17.32, -0.15, 33.03], [-16.12, -6.55, 33.03], [-16.15, -6.5, 30.12], [-13.83, -4.91, 30.26], [-17.57, 0.14, 27.39], [-16.2, -6.28, 27.17], [-13.79, -4.94, 38.78], [-15.55, -2.54, 39.04], [-15.55, -2.54, 35.98], [-13.79, -4.94, 35.96], [-13.79, -4.95, 33.03], [-15.55, -2.55, 33.03], [-15.59, -2.49, 30.1], [-13.23, -0.94, 30.18], [-13.75, -4.77, 27.46], [-15.75, -2.31, 27.15], [-3.9, 5.45, 38.78], [-2.7, -0.94, 39.04], [-2.71, -0.94, 35.98], [-3.9, 5.45, 35.96], [-3.9, 5.45, 33.03], [-2.71, -0.95, 33.03], [-2.7, -0.98, 30.12], [-0.4, 0.67, 30.28], [-3.77, 5.45, 27.47], [-2.61, -1.05, 27.16], [-0.38, 0.66, 38.78], [-2.14, 3.06, 39.04], [-2.14, 3.05, 35.98], [-0.38, 0.66, 35.96], [-0.38, 0.65, 33.03], [-2.14, 3.05, 33.03], [-2.14, 3.03, 30.14], [-17.91, -4.1, 30.2], [-0.26, 0.64, 27.59], [-2.14, 2.89, 27.22]], "largest_force_eV_per_A": 0.067}, "notes_on_the_results": {"known_limit": "Against measurements of liquid metals on crystals with a gap, this method's works of separation did worse than predicting no change. They are those of ideal, clean faces, and can be many times the measured ones, above all on diamond, SiC and nitrides. "}, "run_times": ["structure search with the learned potential PET-MAD and D3 (350 atoms): 1,591 s on 16 vCPUs (AMD EPYC).", "r²SCAN+rVV10 potentials and edges of a bulk crystal in our DFT code (32 atoms): 19 s on 16 vCPUs (Intel Xeon).", "HSE06 band edges of a bulk crystal in our DFT code (32 atoms): 12 s on 60 vCPUs (AMD EPYC).", "r²SCAN+rVV10 relaxation of a slab in our DFT code (350 atoms): 1,074 s on 60 vCPUs (AMD EPYC).", "r²SCAN+rVV10 single point of a slab in our DFT code (350 atoms): 548 s on 60 vCPUs (AMD EPYC).", "r²SCAN+rVV10 relaxation of a slab in our DFT code, 2 runs (110 to 240 atoms): 293 to 356 s each on 16 vCPUs (AMD EPYC, Intel Xeon).", "r²SCAN+rVV10 single point of a slab in our DFT code, 2 runs (110 to 240 atoms): 181 to 359 s each on 16 vCPUs (AMD EPYC)."]}